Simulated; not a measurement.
{"material": "P-3m1 CaMg₂As₂(0001) on P-3m1 Nd₂O₃(0001)", "family": "junctions of semiconductors and insulators", "design": {"substrate": "Nd2O3", "film": "CaMg2As2", "fit": 1}, "method": "One abrupt interface between two stoichiometric slabs in vacuum, at 0 K, with the film strained to the substrate. Indices are on the axes of each space group's standard setting. Each crystal was relaxed beforehand in r²SCAN+rVV10 in VASP. The learned potential PET-MAD ranked its faces and endings, and with D3 chose the arrangement, and but for magnetic metals and some other magnets set the film's thinning and inner displacements and each slab's far face, which DFT holds as they are. r²SCAN+rVV10 in our DFT code (PAW, 480 eV, dipole correction) relaxed up to 6 Å on each side of the interface, and the same atoms of each slab alone, for up to three pairs of endings. The values are those of the pair with the highest work of separation less the cost of its two cuts, which is the potential's less what the bare slabs gain in DFT. Band edges are those of the unstrained bulk crystals in HSE06, plus any spin–orbit shift from r²SCAN in VASP, lined up by the atoms' potentials in each slab's middle, and followed to the interface along any field there.", "check_against_measurements": {"summary": "The valence offsets were compared with published measurements on 103 pairs, whatever face was measured, and the conduction offsets on 40, many of them derived from measured gaps. They were 0.91 and 0.93 eV off (root mean square). Half of the valence offsets were within 0.38 eV, but 19 missed by over 1 eV, and the worst by 3.9 eV. Sorted afterwards, those with a face that is said to be made neutral by a partly filled plane, or with a warning of a field, did no better than predicting no change, and those with a gap of over 6 eV were about 1.2 eV off. The work and the dipole are unchecked. About a fifth of the library was added after this comparison: most of its magnets, ordered alloys and semimetals, every crystal of over 24 atoms, and those with Pr, Nd or a noble gas.", "properties": {"valence offset": {"bar": "missed, with a mean error in a change of 0.92 eV, against a bar of 0.35 and 1.76 for predicting no change", "least_change_taken_as_resolved": "0.95 eV"}, "conduction offset": {"bar": "missed, with a mean error in a change of 0.70 eV, against a bar of 0.35 and 1.42 for predicting no change", "least_change_taken_as_resolved": "0.95 eV"}}}, "warnings": ["The 4f electrons of Nd are held in the core, as for a trivalent atom, by pslibrary's PAW files with an added f projector that was set by agreement with VASP.", "In real Nd₂O₃, 4f levels can lie inside this gap, which may then be narrower by half an eV or more, and neither code has them.", "Nothing tests how far the two crystals would react in time, or whether this interface could be grown. Other faces, endings or oxygen contents can give very different values."], "substrate": {"formula": "Nd2O3", "space_group": "P-3m1", "lattice_lengths_A": [3.841, 3.841, 5.984], "face": "(0001)", "cells_in_the_ending": 1, "outer_planes_before_relaxing": "O, Nd at 0.6 Å, O at 2.1 Å", "on_the_relaxed_bare_face": "each element's outermost atom lies at a depth of 0.0 Å for O and 0.6 Å for Nd", "hse06_gap_eV": 5.27, "r2scan_rvv10_gap_without_spin_orbit_coupling_eV": 4.22, "spin_orbit_coupling_included": true, "bare_ionisation_energy_eV": 6.73, "bare_electron_affinity_eV": 1.46}, "film": {"formula": "CaMg2As2", "space_group": "P-3m1", "lattice_lengths_A": [4.335, 4.335, 7.099], "face": "(0001)", "cells_in_the_ending": 1, "outer_planes_before_relaxing": "Mg, As at 0.8 Å, Ca at 2.6 Å", "on_the_relaxed_bare_face": "each element's outermost atom lies at a depth of 0.0 Å for Mg, 0.6 Å for As and 2.4 Å for Ca", "note": "The lattice lengths are the unstrained crystal's, and the bare levels the strained film's.", "hse06_gap_eV": 1.84, "r2scan_rvv10_gap_without_spin_orbit_coupling_eV": 1.64, "spin_orbit_coupling_included": true, "bare_ionisation_energy_eV": 4.2, "bare_electron_affinity_eV": 2.36}, "fit": "3 cells of CaMg₂As₂(0001) on 4 of Nd₂O₃(0001), with [01-10] along [11-20], in 51.1 Å² and 125 atoms; the film is strained by +2.3% and +2.3% in the plane and −1.2% along its normal", "values": {"valence_offset_eV": 2.92, "conduction_offset_eV": -0.51, "work_of_separation_J_per_m2": 1.09, "shortest_distance_across_A": 2.01, "interface_dipole_eV": 0.39, "alignment": "straddling (type I), with the lower conduction edge in CaMg₂As₂ and the higher valence edge in CaMg₂As₂"}, "standard_errors": {}, "definitions": {"valence_offset_eV": "The film's valence edge less the substrate's.", "conduction_offset_eV": "The film's conduction edge less the substrate's.", "work_of_separation_J_per_m2": "The energy to part the interface into two relaxed slabs, with the film still strained.", "shortest_distance_across_A": "The shortest distance between an atom of the substrate and one of the film.", "interface_dipole_eV": "How far joining raises the film's levels against the substrate's, from where a common vacuum level puts them."}, "search": ["the learned potential PET-MAD, with D3's dispersion, relaxed 32 placings, and has a work of separation of 1.09 J/m² for this one", "Nd₂O₃ ends, before relaxing and in one cell of its face, in O, Nd at 0.6 Å, O at 2.1 Å", "CaMg₂As₂ ends, before relaxing and in one cell of its face, in Mg, As at 0.8 Å, Ca at 2.6 Å", "the potential has no spin, and was given La in place of Nd"], "other_endings": [], "bonding": "shortest distance across 2.01 Å (Mg–O, the film's atom first); contacts within 1.17 times their covalent radii and 0.7 Å of both atoms' shortest: Mg–O 5.9 per nm² at 2.01 Å, As–Nd 7.8 per nm² at 3.56–3.69 Å", "structure": {"cell_A": [[7.682, 0.0, 0.0], [-3.841, 6.653, 0.0], [0.0, 0.0, 57.6]], "symbols": "O Nd O Nd O O Nd O Nd O O Nd O Nd O O Nd O Nd O O Nd O Nd O O Nd O Nd O O Nd O Nd O O Nd O Nd O O Nd O Nd O O Nd O Nd O O Nd O Nd O O Nd O Nd O O Nd O Nd O O Nd O Nd O O Nd O Nd O O Nd O Nd O Mg As Ca As Mg Mg As Ca As Mg Mg As Ca As Mg Mg As Ca As Mg Mg As Ca As Mg Mg As Ca As Mg Mg As Ca As Mg Mg As Ca As Mg Mg As Ca As Mg", "substrate_atoms": 80, "positions_from_the_learned_potential_A": [[-0.0, 2.22, 6.93], [1.92, 1.11, 7.61], [0.0, 0.01, 9.18], [-0.0, 2.22, 10.72], [1.92, 1.11, 11.41], [-0.0, 2.22, 13.22], [1.92, 1.11, 13.86], [0.0, 0.0, 15.34], [-0.0, 2.22, 16.82], [1.92, 1.11, 17.46], [-0.0, 2.22, 19.2], [1.92, 1.11, 19.85], [0.0, 0.0, 21.32], [-0.0, 2.22, 22.8], [1.92, 1.11, 23.44], [-0.01, 2.19, 25.35], [1.94, 1.05, 25.94], [-3.45, 6.64, 27.52], [0.14, 2.02, 29.06], [2.22, 1.14, 29.92], [-1.92, 5.54, 6.93], [-0.0, 4.43, 7.61], [-1.92, 3.33, 9.18], [-1.92, 5.54, 10.72], [0.0, 4.44, 11.41], [-1.92, 5.54, 13.22], [-0.0, 4.44, 13.86], [-1.92, 3.33, 15.34], [-1.92, 5.54, 16.82], [-0.0, 4.44, 17.46], [-1.92, 5.54, 19.2], [-0.0, 4.44, 19.85], [-1.92, 3.33, 21.32], [-1.92, 5.54, 22.8], [-0.0, 4.44, 23.44], [-1.92, 5.54, 25.16], [-0.06, 4.44, 25.94], [-2.11, 3.67, 27.52], [-1.92, 5.54, 29.1], [-0.13, 4.17, 29.92], [3.84, 2.22, 6.93], [5.76, 1.11, 7.61], [3.84, 0.01, 9.18], [3.84, 2.22, 10.72], [5.76, 1.11, 11.41], [3.84, 2.22, 13.22], [5.76, 1.11, 13.86], [-0.0, 6.65, 15.34], [3.84, 2.22, 16.82], [5.76, 1.11, 17.46], [3.84, 2.22, 19.2], [5.76, 1.11, 19.85], [-0.0, 6.65, 21.32], [3.84, 2.22, 22.8], [5.76, 1.11, 23.44], [3.87, 2.22, 25.35], [5.76, 1.11, 26.04], [-0.2, 6.32, 27.51], [3.94, 2.44, 29.05], [5.76, 1.11, 28.53], [1.92, 5.54, 6.93], [3.84, 4.43, 7.61], [1.92, 3.33, 9.18], [1.92, 5.54, 10.72], [3.84, 4.44, 11.41], [1.92, 5.54, 13.22], [3.84, 4.44, 13.86], [1.92, 3.33, 15.34], [1.92, 5.54, 16.82], [3.84, 4.44, 17.46], [1.92, 5.54, 19.2], [3.84, 4.44, 19.85], [1.92, 3.33, 21.32], [1.92, 5.54, 22.8], [3.84, 4.44, 23.44], [1.9, 5.56, 25.35], [3.88, 4.48, 25.94], [1.92, 3.33, 27.76], [1.67, 5.52, 29.05], [3.67, 4.67, 29.92], [5.75, 1.11, 50.67], [3.19, 5.55, 50.1], [0.64, 1.12, 48.3], [5.76, 1.11, 46.59], [3.2, 5.55, 45.78], [5.76, 1.11, 43.89], [3.2, 5.55, 43.08], [0.64, 1.11, 41.33], [5.76, 1.11, 39.58], [3.2, 5.55, 38.77], [5.76, 1.11, 36.87], [3.2, 5.56, 36.08], [0.6, 1.13, 34.35], [5.76, 1.11, 31.91], [3.39, 5.26, 31.82], [1.91, 3.33, 50.67], [3.19, 1.11, 50.1], [4.48, 3.33, 48.3], [1.92, 3.33, 46.59], [3.2, 1.11, 45.78], [1.92, 3.33, 43.89], [3.2, 1.11, 43.08], [4.48, 3.33, 41.33], [1.92, 3.33, 39.58], [3.2, 1.11, 38.77], [1.92, 3.33, 36.87], [3.21, 1.11, 36.08], [4.48, 3.28, 34.35], [1.92, 3.33, 32.82], [2.87, 1.09, 31.82], [-1.93, 5.55, 50.67], [-0.65, 3.33, 50.1], [0.64, 5.55, 48.3], [-1.92, 5.55, 46.59], [-0.64, 3.33, 45.78], [-1.92, 5.55, 43.89], [-0.64, 3.33, 43.08], [0.64, 5.55, 41.33], [-1.92, 5.55, 39.58], [-0.64, 3.33, 38.77], [-1.92, 5.55, 36.87], [-0.65, 3.32, 36.08], [0.67, 5.57, 34.35], [-1.92, 5.55, 32.81], [-0.5, 3.63, 31.82]], "relaxed_positions_A": [[-0.0, 2.22, 6.93], [1.92, 1.11, 7.61], [0.0, 0.01, 9.18], [-0.0, 2.22, 10.72], [1.92, 1.11, 11.41], [0.0, 2.22, 13.22], [1.92, 1.11, 13.86], [0.0, 0.0, 15.34], [0.0, 2.22, 16.82], [1.92, 1.11, 17.46], [0.0, 2.22, 19.2], [1.92, 1.11, 19.85], [0.0, 0.0, 21.32], [0.0, 2.22, 22.8], [1.92, 1.11, 23.44], [-0.01, 2.2, 25.29], [1.94, 1.05, 25.84], [-3.47, 6.62, 27.37], [0.14, 2.04, 28.83], [2.15, 1.14, 29.68], [-1.92, 5.54, 6.93], [-0.0, 4.43, 7.61], [-1.92, 3.33, 9.18], [-1.92, 5.54, 10.72], [0.0, 4.44, 11.41], [-1.92, 5.54, 13.22], [0.0, 4.44, 13.86], [-1.92, 3.33, 15.34], [-1.92, 5.54, 16.82], [0.0, 4.44, 17.46], [-1.92, 5.54, 19.2], [0.0, 4.44, 19.85], [-1.92, 3.33, 21.32], [-1.92, 5.54, 22.8], [0.0, 4.44, 23.44], [-1.92, 5.54, 25.09], [-0.07, 4.45, 25.84], [-2.08, 3.67, 27.37], [-1.92, 5.54, 28.9], [-0.09, 4.22, 29.68], [3.84, 2.22, 6.93], [5.76, 1.11, 7.61], [3.84, 0.01, 9.18], [3.84, 2.22, 10.72], [5.76, 1.11, 11.41], [3.84, 2.22, 13.22], [5.76, 1.11, 13.86], [0.0, 6.65, 15.34], [3.84, 2.22, 16.82], [5.76, 1.11, 17.46], [3.84, 2.22, 19.2], [5.76, 1.11, 19.85], [0.0, 6.65, 21.32], [3.84, 2.22, 22.8], [5.76, 1.11, 23.44], [3.86, 2.22, 25.29], [5.76, 1.11, 25.93], [-0.22, 6.34, 27.37], [3.93, 2.42, 28.83], [5.76, 1.11, 28.33], [1.92, 5.54, 6.93], [3.84, 4.43, 7.61], [1.92, 3.33, 9.18], [1.92, 5.54, 10.72], [3.84, 4.44, 11.41], [1.92, 5.54, 13.22], [3.84, 4.44, 13.86], [1.92, 3.33, 15.34], [1.92, 5.54, 16.82], [3.84, 4.44, 17.46], [1.92, 5.54, 19.2], [3.84, 4.44, 19.85], [1.92, 3.33, 21.32], [1.92, 5.54, 22.8], [3.84, 4.44, 23.44], [1.91, 5.56, 25.29], [3.89, 4.49, 25.84], [1.92, 3.33, 27.54], [1.7, 5.51, 28.83], [3.7, 4.62, 29.68], [5.75, 1.11, 50.53], [3.19, 5.54, 49.96], [0.64, 1.11, 48.15], [5.76, 1.11, 46.45], [3.2, 5.54, 45.64], [5.76, 1.11, 43.74], [3.2, 5.55, 42.94], [0.64, 1.11, 41.19], [5.76, 1.11, 39.43], [3.2, 5.54, 38.63], [5.76, 1.11, 36.73], [3.2, 5.56, 35.93], [0.64, 1.12, 34.19], [5.76, 1.11, 31.58], [3.4, 5.23, 31.57], [1.91, 3.33, 50.53], [3.19, 1.11, 49.96], [4.48, 3.33, 48.15], [1.92, 3.33, 46.45], [3.2, 1.11, 45.64], [1.92, 3.33, 43.74], [3.2, 1.11, 42.94], [4.48, 3.33, 41.19], [1.92, 3.33, 39.43], [3.2, 1.11, 38.63], [1.92, 3.33, 36.73], [3.22, 1.11, 35.93], [4.47, 3.32, 34.19], [1.92, 3.33, 32.64], [2.83, 1.1, 31.57], [-1.93, 5.55, 50.53], [-0.65, 3.33, 49.96], [0.64, 5.55, 48.15], [-1.92, 5.54, 46.45], [-0.64, 3.33, 45.64], [-1.92, 5.54, 43.74], [-0.64, 3.33, 42.94], [0.64, 5.54, 41.19], [-1.92, 5.54, 39.43], [-0.64, 3.33, 38.63], [-1.92, 5.54, 36.73], [-0.65, 3.31, 35.93], [0.65, 5.54, 34.19], [-1.92, 5.54, 32.59], [-0.47, 3.65, 31.57]], "largest_force_eV_per_A": 0.073}, "run_times": ["structure search with the learned potential PET-MAD and D3 (125 atoms): 257 s on 16 vCPUs (AMD EPYC).", "r²SCAN+rVV10 potentials and edges of a bulk crystal in our DFT code, 2 runs (5 atoms): 8 s each on 16 vCPUs (AMD EPYC).", "HSE06 band edges of a bulk crystal in our DFT code (5 atoms): 29 s on 16 vCPUs (AMD EPYC).", "HSE06 band edges of a bulk crystal in our DFT code (5 atoms): 8 s on 16 vCPUs (AMD EPYC).", "r²SCAN+rVV10 relaxation of a slab in our DFT code, 3 runs (45 to 125 atoms): 76 to 1,484 s each on 16 vCPUs (AMD EPYC, Intel Xeon).", "r²SCAN+rVV10 single point of a slab in our DFT code, 3 runs (45 to 125 atoms): 22 to 384 s each on 16 vCPUs (AMD EPYC, Intel Xeon)."]}